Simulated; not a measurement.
{"series": "Selective deposition: WCl₅ [tungsten pentachloride] on a layer of each inhibitor on amorphous Al₂O₃ with 7.2 OH per nm²", "what_changes": "the inhibitor", "about": "These values are gathered from the members' own records, and the series may have further members that aren't given here. A pair of members is compared in the methods that have both. The methods disagree on it if two put it in opposite orders, each by more than any stated margin, and it's otherwise too close to tell if one is within that margin. Signs are counted likewise. A percentage is null where the mean size is within the margin. Agreement between methods doesn't show that they're right.", "quantities": [{"quantity": "the whole precursor's adsorption energy on the full layer, in eV", "methods_and_checks": ["Plane-wave PAW DFT on slabs in the DFT code. Learned potentials proposed the structures, r²SCAN+rVV10 converged them, and any other method is a single point on those. Energies have no zero-point terms. Each member has the fastest of its searched reactions, by transition-state theory at 250 °C and 10 Pa, so the sort can change along the series. A product can fall back until its by-product leaves, or until a further step uses it up, which is assumed to take a second. An H atom that splits off an arriving molecule on a metal is assumed not to return. The layer is one packing in a small periodic cell, on an ideal slab, and a missing molecule repeats in every cell. A real layer has a range of gaps, and boundaries and dirt, and can spread aside to make room. A co-reactant can also change it, as by hydrolysing a silane's remaining ligands. So these numbers don't say whether a real film grows. No barrier in a layer has been checked against a measurement. Forty cases on layers were searched again, from another seed and with twice the effort. In r²SCAN+rVV10, 76 bound states moved by 0.06 eV on average (5% of the binding), and three were lower by 0.2 to 0.9 eV. 126 reactions' tops moved by 0.15 eV (13% of their mean distance from the gas's level): 12 were lower by 0.2 to 1.3 eV, and 14 higher by 0.2 to 1.0. So the fastest rate at 250 °C moved over a hundredfold on 17 of 75 faces. Both searches share their potentials and their rules for sites, and can miss the same path. These are calculated steps on ideal slabs, and no forecast of whether or where a film grows, even where the methods agree. A rule that we built on such steps called 22 of 50 published cases of selective deposition rightly (44%), where always saying “no selectivity” gets 25."], "members": [{"member": "AcOH [acetic acid]", "r²SCAN+rVV10": -1.46, "rev-vdW-DF2": -1.1, "optB88-vdW": -1.4, "HSE06-D3(BJ)": -1.43}, {"member": "Hacac [acetylacetone (enol)]", "r²SCAN+rVV10": -0.67, "rev-vdW-DF2": -0.67, "optB88-vdW": -0.9, "HSE06-D3(BJ)": -0.74}, {"member": "SiMe₃(NMe₂) [(dimethylamino)trimethylsilane]", "r²SCAN+rVV10": -0.68, "rev-vdW-DF2": -0.57, "optB88-vdW": -0.88, "HSE06-D3(BJ)": -0.87}, {"member": "aniline", "r²SCAN+rVV10": -0.44, "rev-vdW-DF2": -0.42, "optB88-vdW": -0.59, "HSE06-D3(BJ)": -0.5}]}, {"quantity": "the energy of the fastest reaction's top on the full layer, from the reactants, in eV", "methods_and_checks": ["Plane-wave PAW DFT on slabs in the DFT code. Learned potentials proposed the structures, r²SCAN+rVV10 converged them, and any other method is a single point on those. Energies have no zero-point terms. Each member has the fastest of its searched reactions, by transition-state theory at 250 °C and 10 Pa, so the sort can change along the series. A product can fall back until its by-product leaves, or until a further step uses it up, which is assumed to take a second. An H atom that splits off an arriving molecule on a metal is assumed not to return. The layer is one packing in a small periodic cell, on an ideal slab, and a missing molecule repeats in every cell. A real layer has a range of gaps, and boundaries and dirt, and can spread aside to make room. A co-reactant can also change it, as by hydrolysing a silane's remaining ligands. So these numbers don't say whether a real film grows. No barrier in a layer has been checked against a measurement. Forty cases on layers were searched again, from another seed and with twice the effort. In r²SCAN+rVV10, 76 bound states moved by 0.06 eV on average (5% of the binding), and three were lower by 0.2 to 0.9 eV. 126 reactions' tops moved by 0.15 eV (13% of their mean distance from the gas's level): 12 were lower by 0.2 to 1.3 eV, and 14 higher by 0.2 to 1.0. So the fastest rate at 250 °C moved over a hundredfold on 17 of 75 faces. Both searches share their potentials and their rules for sites, and can miss the same path. These are calculated steps on ideal slabs, and no forecast of whether or where a film grows, even where the methods agree. A rule that we built on such steps called 22 of 50 published cases of selective deposition rightly (44%), where always saying “no selectivity” gets 25."], "members": [{"member": "AcOH [acetic acid]", "note": "[C₂H₃O₂]* + WCl₅ → Cl* + [C₂H₃O₂]WCl₄*, where the inhibitor's group is in square brackets. Its top is a constrained structure, and no saddle. Somewhere on its path other bonds changed too, or an inhibitor was pushed up.", "r²SCAN+rVV10": 0.91, "rev-vdW-DF2": 1.11, "optB88-vdW": 0.81, "HSE06-D3(BJ)": 0.93}, {"member": "Hacac [acetylacetone (enol)]", "note": "O–H* + WCl₅ → O–WCl₄* + HCl. Somewhere on its path other bonds changed too, or an inhibitor was pushed up.", "r²SCAN+rVV10": 0.97, "rev-vdW-DF2": 1.04, "optB88-vdW": 0.75, "HSE06-D3(BJ)": 0.96}, {"member": "SiMe₃(NMe₂) [(dimethylamino)trimethylsilane]", "note": "O–H* + WCl₅ → O–WCl₄* + HCl. Its top is a constrained structure, and no saddle. Somewhere on its path other bonds changed too, or an inhibitor was pushed up.", "r²SCAN+rVV10": 0.71, "rev-vdW-DF2": 0.91, "optB88-vdW": 0.57, "HSE06-D3(BJ)": 0.51}, {"member": "aniline", "note": "[C₆H₆N]* + WCl₅ → Cl* + [C₆H₆N]WCl₄, where the inhibitor's group is in square brackets.", "r²SCAN+rVV10": 1.86, "rev-vdW-DF2": 2.12, "optB88-vdW": 1.91, "HSE06-D3(BJ)": 1.87}]}, {"quantity": "the whole precursor's adsorption energy on the layer with one molecule missing, in eV", "methods_and_checks": ["Plane-wave PAW DFT on slabs in the DFT code. Learned potentials proposed the structures, r²SCAN+rVV10 converged them, and any other method is a single point on those. Energies have no zero-point terms. Each member has the fastest of its searched reactions, by transition-state theory at 250 °C and 10 Pa, so the sort can change along the series. A product can fall back until its by-product leaves, or until a further step uses it up, which is assumed to take a second. An H atom that splits off an arriving molecule on a metal is assumed not to return. The layer is one packing in a small periodic cell, on an ideal slab, and a missing molecule repeats in every cell. A real layer has a range of gaps, and boundaries and dirt, and can spread aside to make room. A co-reactant can also change it, as by hydrolysing a silane's remaining ligands. So these numbers don't say whether a real film grows. No barrier in a layer has been checked against a measurement. Forty cases on layers were searched again, from another seed and with twice the effort. In r²SCAN+rVV10, 76 bound states moved by 0.06 eV on average (5% of the binding), and three were lower by 0.2 to 0.9 eV. 126 reactions' tops moved by 0.15 eV (13% of their mean distance from the gas's level): 12 were lower by 0.2 to 1.3 eV, and 14 higher by 0.2 to 1.0. So the fastest rate at 250 °C moved over a hundredfold on 17 of 75 faces. Both searches share their potentials and their rules for sites, and can miss the same path. These are calculated steps on ideal slabs, and no forecast of whether or where a film grows, even where the methods agree. A rule that we built on such steps called 22 of 50 published cases of selective deposition rightly (44%), where always saying “no selectivity” gets 25."], "members": [{"member": "AcOH [acetic acid]", "r²SCAN+rVV10": -1.63, "rev-vdW-DF2": -1.42, "optB88-vdW": -1.7, "HSE06-D3(BJ)": -1.74}, {"member": "Hacac [acetylacetone (enol)]", "r²SCAN+rVV10": -1.31, "rev-vdW-DF2": -0.95, "optB88-vdW": -1.28, "HSE06-D3(BJ)": -1.32}, {"member": "SiMe₃(NMe₂) [(dimethylamino)trimethylsilane]", "r²SCAN+rVV10": -1.6, "rev-vdW-DF2": -1.36, "optB88-vdW": -1.69, "HSE06-D3(BJ)": -1.77}, {"member": "aniline", "r²SCAN+rVV10": -0.68, "rev-vdW-DF2": -0.56, "optB88-vdW": -0.81, "HSE06-D3(BJ)": -0.8}]}, {"quantity": "the energy of the fastest reaction's top on the layer with one molecule missing, from the reactants, in eV", "methods_and_checks": ["Plane-wave PAW DFT on slabs in the DFT code. Learned potentials proposed the structures, r²SCAN+rVV10 converged them, and any other method is a single point on those. Energies have no zero-point terms. Each member has the fastest of its searched reactions, by transition-state theory at 250 °C and 10 Pa, so the sort can change along the series. A product can fall back until its by-product leaves, or until a further step uses it up, which is assumed to take a second. An H atom that splits off an arriving molecule on a metal is assumed not to return. The layer is one packing in a small periodic cell, on an ideal slab, and a missing molecule repeats in every cell. A real layer has a range of gaps, and boundaries and dirt, and can spread aside to make room. A co-reactant can also change it, as by hydrolysing a silane's remaining ligands. So these numbers don't say whether a real film grows. No barrier in a layer has been checked against a measurement. Forty cases on layers were searched again, from another seed and with twice the effort. In r²SCAN+rVV10, 76 bound states moved by 0.06 eV on average (5% of the binding), and three were lower by 0.2 to 0.9 eV. 126 reactions' tops moved by 0.15 eV (13% of their mean distance from the gas's level): 12 were lower by 0.2 to 1.3 eV, and 14 higher by 0.2 to 1.0. So the fastest rate at 250 °C moved over a hundredfold on 17 of 75 faces. Both searches share their potentials and their rules for sites, and can miss the same path. These are calculated steps on ideal slabs, and no forecast of whether or where a film grows, even where the methods agree. A rule that we built on such steps called 22 of 50 published cases of selective deposition rightly (44%), where always saying “no selectivity” gets 25."], "members": [{"member": "AcOH [acetic acid]", "note": "[C₂H₃O₂]* + WCl₅ → Cl* + [C₂H₃O₂]WCl₄*, where the inhibitor's group is in square brackets. Its top is a constrained structure, and no saddle.", "r²SCAN+rVV10": 0.4, "rev-vdW-DF2": 0.52, "optB88-vdW": 0.27, "HSE06-D3(BJ)": 0.36}, {"member": "Hacac [acetylacetone (enol)]", "note": "O–H* + WCl₅ → O–WCl₄* + HCl. Its top is a constrained structure, and no saddle. Its product has a WOCl₄ with no bond to the face or the layer. Whether that would stay wasn't calculated. Somewhere on its path other bonds changed too, or an inhibitor was pushed up.", "r²SCAN+rVV10": -0.65, "rev-vdW-DF2": -0.38, "optB88-vdW": -0.72, "HSE06-D3(BJ)": -0.72}, {"member": "SiMe₃(NMe₂) [(dimethylamino)trimethylsilane]", "note": "O–H* + WCl₅ → O–WCl₄* + HCl. Somewhere on its path other bonds changed too, or an inhibitor was pushed up.", "r²SCAN+rVV10": -1.27, "rev-vdW-DF2": -1.19, "optB88-vdW": -1.51, "HSE06-D3(BJ)": -1.53}, {"member": "aniline", "note": "[C₆H₆N]* + WCl₅ → Cl* + [C₆H₆N]WCl₄, where the inhibitor's group is in square brackets.", "r²SCAN+rVV10": -0.16, "rev-vdW-DF2": 0.04, "optB88-vdW": -0.28, "HSE06-D3(BJ)": -0.17}]}]}